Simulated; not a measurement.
{"series": "Adsorption of the radicals CH3, NH2, OH and F on amorphous InGaZnO₄ with 6.9 OH per nm²", "what_changes": "the element", "about": "These values are gathered from the members' own records, and the series may have further members that aren't given here. A pair of members is compared in the methods that have both. The methods disagree on it if two put it in opposite orders, each by more than any stated margin, and it's otherwise too close to tell if one is within that margin. Signs are counted likewise. A percentage is null where the mean size is within the margin. Agreement between methods doesn't show that they're right.", "quantities": [{"quantity": "adsorption energy, in eV", "methods_and_checks": ["Plane-wave PAW DFT, with one adsorbate in a periodic slab's cell. A learned potential proposed the poses, r²SCAN+rVV10 relaxed the best, and the other functionals took its lowest structure, which they relaxed again on metals and left as it was elsewhere, so another form may be lower in them. Each value is for the lowest structure found in which the adsorbate stays whole, counted from the clean slab and the free adsorbate, and is negative for binding. A member that reacted in every start, or in effect in its lowest structure, is missing. Reactions weren't searched for and no barrier was calculated, so a member with no remark on a lower product may be only metastable too. Members can also differ in their cell, as each one's coverage shows, and unlike surfaces in their slab's thickness and in how fully they're ended."], "members": [{"member": "NH2", "note": "0.9 per nm²; N bonded to the surface's Zn at 1.99 Å, hydrogen-bonded, with 2 Zn–O bonds of the slab opened; counted from a metastable form of the clean slab; its class is unchecked against measurements", "r²SCAN+rVV10": -0.99, "rev-vdW-DF2": -0.95, "RPBE-D3": -0.85, "HSE06-D3": -0.89, "ωB97M-V": -0.85}, {"member": "OH", "note": "0.9 per nm²; O bonded to the surface's Ga at 1.91 Å; counted from a metastable form of the clean slab; its class is unchecked against measurements", "r²SCAN+rVV10": -1.59, "rev-vdW-DF2": -1.61, "RPBE-D3": -1.13, "HSE06-D3": -1.0, "ωB97M-V": -0.95}, {"member": "F", "note": "0.9 per nm²; F bonded to the surface's Ga at 1.85 Å; counted from a metastable form of the clean slab; its class is unchecked against measurements", "r²SCAN+rVV10": -2.59, "rev-vdW-DF2": -2.65, "RPBE-D3": -2.16, "HSE06-D3": -1.92, "ωB97M-V": -1.89}], "agreement": {"margin": 0.05, "all methods": {"on_each_member's_sign": {"agree": 3, "disagree": 0}, "on_each_pair's_order": {"agree": 3, "disagree": 0}}, "rev-vdW-DF2 against r²SCAN+rVV10": {"on_each_member's_sign": {"agree": 3, "disagree": 0}, "on_each_pair's_order": {"agree": 3, "disagree": 0}, "mean_difference": -0.0133, "mean_absolute_difference_as_percent_of_the_mean_size": 2.3, "mean_absolute_difference_in_changes_between_members_as_percent_of_their_mean_size": 6.3}, "RPBE-D3 against r²SCAN+rVV10": {"on_each_member's_sign": {"agree": 3, "disagree": 0}, "on_each_pair's_order": {"agree": 3, "disagree": 0}, "mean_difference": 0.343, "mean_absolute_difference_as_percent_of_the_mean_size": 19.9, "mean_absolute_difference_in_changes_between_members_as_percent_of_their_mean_size": 20.0}, "HSE06-D3 against r²SCAN+rVV10": {"on_each_member's_sign": {"agree": 3, "disagree": 0}, "on_each_pair's_order": {"agree": 3, "disagree": 0}, "mean_difference": 0.453, "mean_absolute_difference_as_percent_of_the_mean_size": 26.3, "mean_absolute_difference_in_changes_between_members_as_percent_of_their_mean_size": 35.6}, "ωB97M-V against r²SCAN+rVV10": {"on_each_member's_sign": {"agree": 3, "disagree": 0}, "on_each_pair's_order": {"agree": 3, "disagree": 0}, "mean_difference": 0.493, "mean_absolute_difference_as_percent_of_the_mean_size": 28.6, "mean_absolute_difference_in_changes_between_members_as_percent_of_their_mean_size": 35.0}}}]}